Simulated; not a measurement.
{"formula": "Ra3Os2O9", "space_group": "R-3m", "property": "magnetic ground state among collinear orders", "method": {"name": "r²SCAN", "program": "dft", "known_error": "On insulators without a U in our tests, it told rightly whether a magnet has a net moment or is an antiferromagnet in 124 of 135, missed measured ordered moments by 0.4 μB on average, and gave an order to 9 of 22 that really have none."}, "notes": ["The moments are spins alone, and a site's is that within a sphere whose radius is about 0.4 of its atom's shortest bond. That holds only a third to three quarters of a 4d or 5d ion's spin.", "A label such as O1 counts that element's sites, in the structure's order.", "The values with spin–orbit coupling rest on a further run, with no atom moved and the spins started along c. All the others leave it out.", "Nearly all the compounds of Ra from which the hull is built are copies of like elements' compounds, so a missing competing phase is likelier than usual.", "The ground state's band edges weren't searched for again with spin–orbit coupling, so its gap with that may be too wide. The ground state's two gaps alone don't show whether spin–orbit coupling has inverted the bands.", "The magnetic orders were compared without spin–orbit coupling, which is strong on Os, and can change which is lowest."], "caution": "Some of these results are doubtful; see the notes after them.", "values": {"magnetic_order": "antiferromagnetic", "kind_of_order_is_decided_in_this_method": true, "net_moment_μB_per_formula_unit": 0.0, "site_moments_μB": {"Os": [0.63, -0.63], "O1": [0.07, -0.07, 0.0], "O2": [0.17, -0.17, 0.08, -0.08]}, "with_spin_orbit": {"sizes_of_spin_moments_μB": {"Os": 0.58, "O": {"from": 0.0, "to": 0.15}}}, "without_it_on_the_same_k_points": {"sizes_of_spin_moments_μB": {"Os": 0.63, "O": {"from": 0.0, "to": 0.17}}}, "list_of_orders": [{"order": "spins opposed in 2/3 of the Os–Os pairs at 4.07 Å and none at 4.76 Å", "energy_meV_per_magnetic_atom": -89}, {"order": "the ground state's order (spins opposed in 2/3 of the Os–Os pairs at 4.07 Å and all at 4.76 Å)", "energy_meV_per_magnetic_atom": -82}, {"order": "spins opposed in all of the Os–Os pairs at 4.07 Å and none at 4.76 Å", "energy_meV_per_magnetic_atom": -74}, {"order": "spins opposed in all of the Os–Os pairs at 4.07 Å and all at 4.76 Å", "energy_meV_per_magnetic_atom": -66}, {"order": "no moments", "energy_meV_per_magnetic_atom": 0}]}, "structure": {"cell": {"a": 5.805, "c": 21.25}, "sites": [["Ra", "3a", 0, 0, 0], ["Ra", "6c", 0, 0, 0.2122], ["Os", "6c", 0, 0, 0.3894], ["O", "9e", 0.5, 0, 0], ["O", "18h", 0.1547, 0.8453, 0.5643]], "relaxed_in": "r²SCAN", "starting_structure": "a guess, made by putting other elements into another crystal's structure, with its cell estimated from like compounds, by learned potentials and a fit to DFT's volumes"}, "ground_state": {"method": "r²SCAN", "program": "dft", "energy_above_hull_meV_per_atom": 0}, "notes_on_the_results": {"notes": ["By their coarse meshes of k-points, the list's energies can be several meV off.", "Spins are opposed in 2/3 of the Os–Os pairs at 4.11 Å and in all at 4.70 Å. The spins form (101) layers 1.1 to 3.8 Å apart, two up and two down. The pairs that O bridges at over 140° are Os–O–Os at 4.11 Å (180°), 2/3 opposed.", "This is the lowest state found from nine collinear starts. The list's distances and energies, per Os, are from rougher runs with fewer k-points, on the structure relaxed from parallel spins. With the full k-points, this state lies 101 meV per Os below parallel spins. The order that is lowest in the list ends 0.5 meV per Os above this one. The list leaves out further states, from −56 up.", "In its magnetic order, a distortion strains the crystal by up to 1.4% and shifts atoms by up to 0.04 Å, which is averaged out in the structure that is given. Before that averaging, Os has 6 O at 1.81 to 2.08 Å.", "Without a U, the gap in r²SCAN of a compound with moments on an open d shell can be several times too narrow."]}}